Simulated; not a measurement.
{"series": "Diffusion of B in place of Si, with one Si vacancy, along interfaces of NiSi2 (fluorite)", "what_changes": "the liner or cap", "about": "These values are gathered from the members' own records, and the series may have further members that aren't given here. A pair of members is compared in the methods that have both. The methods disagree on it if two put it in opposite orders, each by more than any stated margin, and it's otherwise too close to tell if one is within that margin. Signs are counted likewise. A percentage is null where the mean size is within the margin. Agreement between methods doesn't show that they're right.", "quantities": [{"quantity": "migration barrier in the easiest direction, in eV", "methods_and_checks": ["r²SCAN forms and saddles in the DFT code, from a learned potential's search, with the other methods as single points on those structures, scaled to their own lattices. They're at 0 K, with one defect in a small periodic cell. Each migration barrier counts from the lowest state in its own cell, so an interface that binds the mover can have a higher one than the crystal and still carry more. A migration barrier leaves out the cost of forming the defect. Antisites weren't sought beside a guest, while one of the host's own defects stands for any small group that was found with that atom less or more. Guests weren't tried inside the liner or cap. This sort missed its lab check, of activation energies along wires' interfaces. Differences between liners or caps were off by 0.39 eV, or 128% of their measured size. Real liners and caps are often amorphous, and ours are crystals. "], "members": [{"member": "coincidence interface of Si-terminated NiSi2(111) with O-terminated α-quartz SiO2(0001)", "note": "At the interface a lone Si vacancy's lowest form has antisites in r²SCAN. Those weren't sought systematically beside the guest, so the pair may be only metastable, and its values don't compare with that vacancy's. The clean interface already has Ni on a site of the crystal's Si (4.9 Å from the plane). Sites here are named by their atoms in the clean cell. So a guest or vacancy in such an atom's place is really on the other sublattice, and its binding includes that antisite's removal, while the other element in its place restores the crystal's order.", "r²SCAN": 2.7, "PBEsol": 2.48, "RPBE": 2.41}, {"member": "coincidence interface of Si-terminated NiSi2(111) with Ti-terminated TiN(111)", "note": "For B in place of Si, with one Si vacancy, at the interface: its route along [-101] passes a form with an atom on another element's site, and such routes weren't sought systematically.", "r²SCAN": 1.81, "PBEsol": 1.73, "RPBE": 1.55}], "agreement": {"margin": 0.05, "all methods": {"on_each_member's_sign": {"agree": 2, "disagree": 0}, "on_each_pair's_order": {"agree": 1, "disagree": 0}}, "PBEsol against r²SCAN": {"on_each_member's_sign": {"agree": 2, "disagree": 0}, "on_each_pair's_order": {"agree": 1, "disagree": 0}, "mean_difference": -0.15, "mean_absolute_difference_as_percent_of_the_mean_size": 6.7, "mean_absolute_difference_in_changes_between_members_as_percent_of_their_mean_size": 15.7}, "RPBE against r²SCAN": {"on_each_member's_sign": {"agree": 2, "disagree": 0}, "on_each_pair's_order": {"agree": 1, "disagree": 0}, "mean_difference": -0.275, "mean_absolute_difference_as_percent_of_the_mean_size": 12.2, "mean_absolute_difference_in_changes_between_members_as_percent_of_their_mean_size": 3.4}}}, {"quantity": "segregation energy of the lowest state, in eV (negative where it's bound)"}, {"quantity": "migration barrier in the easiest direction less the perfect crystal's, in eV", "methods_and_checks": ["r²SCAN forms and saddles in the DFT code, from a learned potential's search, with the other methods as single points on those structures, scaled to their own lattices. They're at 0 K, with one defect in a small periodic cell. Each migration barrier counts from the lowest state in its own cell, so an interface that binds the mover can have a higher one than the crystal and still carry more. A migration barrier leaves out the cost of forming the defect. Antisites weren't sought beside a guest, while one of the host's own defects stands for any small group that was found with that atom less or more. Guests weren't tried inside the liner or cap. This sort missed its lab check, of activation energies along wires' interfaces. Differences between liners or caps were off by 0.39 eV, or 128% of their measured size. Real liners and caps are often amorphous, and ours are crystals. "]}, {"quantity": "activation energy of that mover's dilute flux in the easiest direction less the perfect crystal's, in eV (with the segregation energy counted)", "methods_and_checks": ["r²SCAN forms and saddles in the DFT code, from a learned potential's search, with the other methods as single points on those structures, scaled to their own lattices. They're at 0 K, with one defect in a small periodic cell. Each migration barrier counts from the lowest state in its own cell, so an interface that binds the mover can have a higher one than the crystal and still carry more. A migration barrier leaves out the cost of forming the defect. Antisites weren't sought beside a guest, while one of the host's own defects stands for any small group that was found with that atom less or more. Guests weren't tried inside the liner or cap. This sort missed its lab check, of activation energies along wires' interfaces. Differences between liners or caps were off by 0.39 eV, or 128% of their measured size. Real liners and caps are often amorphous, and ours are crystals. "]}]}